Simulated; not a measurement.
{"formula": "CaTi2O5", "space_group": "Pbam", "property": "infrared spectrum", "method": {"name": "r²SCAN, from the harmonic vibrations at Γ and the Born charges", "program": "dft", "known_error": "In our tests of r²SCAN on 200 measured infrared and Raman lines of 41 crystals, half of the frequencies were within 1.6% and nine in ten within 7%, soft ones worst, but no intensity was compared with a measurement."}, "notes": ["By symmetry, the optical modes are 13Ag + 13B1g + 11B2g + 11B3g, seen in Raman spectra alone; 8B1u + 14B2u + 14B3u, seen in infrared spectra alone; and 9Au, seen in neither.", "Only a few kinds of bond are examined in naming a mode's motion, so it may also stretch others.", "The lines are at their harmonic, transverse frequencies. Stability away from Γ wasn't calculated. Intensities are areas, averaged over directions and for a mole of the formula as it's written. A relative one has the largest as 100, and is null where symmetry forbids the line. Brackets give the direction of the field that is absorbed. Only the main shares of the kinetic energy are given.", "The remaining notes are on the crystal's structure and ground state.", "In a wide-gap oxide of Ti, V, Nb, Ta, Mo or W, the gap in r²SCAN is typically 0 to 15% below the measured edge of absorption, by our tests."], "caution": "Some of these results are doubtful; see the notes after them.", "values": {"infrared_active_lines": 36, "strongest_line_cm-1": 292, "its_intensity_km_per_mol": 1546, "total_intensity_km_per_mol": 12025, "highest_polar_longitudinal_frequency_cm-1": 833, "lines": [{"frequency_cm-1": 96, "symmetry": "B2u (∥ b)", "relative_intensity": 0, "raman_active": false, "kinetic_energy": "O 42%, Ti 30%, Ca 27%"}, {"frequency_cm-1": 102, "symmetry": "B3g", "relative_intensity": null, "raman_active": true, "kinetic_energy": "Ti 59%, O 40%"}, {"frequency_cm-1": 114, "symmetry": "B3u (∥ a)", "relative_intensity": 2, "raman_active": false, "kinetic_energy": "Ti 56%, O 24%, Ca 20%"}, {"frequency_cm-1": 117, "symmetry": "B2g", "relative_intensity": null, "raman_active": true, "kinetic_energy": "Ti 40%, O 32%, Ca 27%"}, {"frequency_cm-1": 120, "symmetry": "Au", "relative_intensity": null, "raman_active": false, "kinetic_energy": "Ti 75%, O 24%"}, {"frequency_cm-1": 132, "symmetry": "B3g", "relative_intensity": null, "raman_active": true, "kinetic_energy": "Ca 45%, O 37%, Ti 18%"}, {"frequency_cm-1": 134, "symmetry": "B2g", "relative_intensity": null, "raman_active": true, "kinetic_energy": "Ti 83%"}, {"frequency_cm-1": 154, "symmetry": "B1u (∥ c)", "relative_intensity": 2, "raman_active": false, "kinetic_energy": "Ti 64%, Ca 26%"}, {"frequency_cm-1": 156, "symmetry": "Au", "relative_intensity": null, "raman_active": false, "kinetic_energy": "Ca 60%, Ti 24%, O 15%"}, {"frequency_cm-1": 160, "symmetry": "B3g", "relative_intensity": null, "raman_active": true, "kinetic_energy": "Ti 86%"}, {"frequency_cm-1": 162, "symmetry": "B3u (∥ a)", "relative_intensity": 1, "raman_active": false, "kinetic_energy": "Ti 44%, Ca 43%"}, {"frequency_cm-1": 164, "symmetry": "B2g", "relative_intensity": null, "raman_active": true, "kinetic_energy": "Ti 62%, Ca 31%"}, {"frequency_cm-1": 166, "symmetry": "Ag", "relative_intensity": null, "raman_active": true, "kinetic_energy": "Ca 97%"}, {"frequency_cm-1": 171, "symmetry": "B2u (∥ b)", "relative_intensity": 33, "raman_active": false, "kinetic_energy": "Ca 55%, O 30%, Ti 16%"}, {"frequency_cm-1": 175, "symmetry": "B1g", "relative_intensity": null, "raman_active": true, "kinetic_energy": "O 87%"}, {"frequency_cm-1": 184, "symmetry": "Ag", "relative_intensity": null, "raman_active": true, "kinetic_energy": "O 57%, Ca 33%"}, {"frequency_cm-1": 184, "symmetry": "B2u (∥ b)", "relative_intensity": 3, "raman_active": false, "kinetic_energy": "Ti 56%, O 30%"}, {"frequency_cm-1": 188, "symmetry": "B3u (∥ a)", "relative_intensity": 18, "raman_active": false, "kinetic_energy": "Ca 59%, O 27%"}, {"frequency_cm-1": 193, "symmetry": "B2g", "relative_intensity": null, "raman_active": true, "kinetic_energy": "O 68%, Ti 27%"}, {"frequency_cm-1": 203, "symmetry": "B1g", "relative_intensity": null, "raman_active": true, "kinetic_energy": "Ca 83%"}, {"frequency_cm-1": 210, "symmetry": "B3g", "relative_intensity": null, "raman_active": true, "kinetic_energy": "Ca 50%, Ti 33%, O 18%"}, {"frequency_cm-1": 211, "symmetry": "Au", "relative_intensity": null, "raman_active": false, "kinetic_energy": "O 45%, Ti 29%, Ca 26%"}, {"frequency_cm-1": 212, "symmetry": "B3u (∥ a)", "relative_intensity": 1, "raman_active": false, "kinetic_energy": "O 59%, Ca 39%"}, {"frequency_cm-1": 220, "symmetry": "B1u (∥ c)", "relative_intensity": 68, "raman_active": false, "kinetic_energy": "O 42%, Ca 40%, Ti 18%"}, {"frequency_cm-1": 222, "symmetry": "B2u (∥ b)", "relative_intensity": 4, "raman_active": false, "kinetic_energy": "Ca 55%, O 31%"}, {"frequency_cm-1": 230, "symmetry": "B3g", "relative_intensity": null, "raman_active": true, "kinetic_energy": "O 68%, Ti 32%"}, {"frequency_cm-1": 237, "symmetry": "B1g", "relative_intensity": null, "raman_active": true, "kinetic_energy": "Ca 82%"}, {"frequency_cm-1": 240, "symmetry": "B2g", "relative_intensity": null, "raman_active": true, "kinetic_energy": "O 66%, Ca 23%"}, {"frequency_cm-1": 241, "symmetry": "B2u (∥ b)", "relative_intensity": 76, "raman_active": false, "kinetic_energy": "O 47%, Ti 41%"}, {"frequency_cm-1": 243, "symmetry": "Ag", "relative_intensity": null, "raman_active": true, "kinetic_energy": "Ca 56%, O 43%"}, {"frequency_cm-1": 256, "symmetry": "B3g", "relative_intensity": null, "raman_active": true, "kinetic_energy": "O 91%"}, {"frequency_cm-1": 260, "symmetry": "B3u (∥ a)", "relative_intensity": 0, "raman_active": false, "kinetic_energy": "O 59%, Ti 41%"}, {"frequency_cm-1": 281, "symmetry": "B1u (∥ c)", "relative_intensity": 0, "raman_active": false, "kinetic_energy": "O 83%"}, {"frequency_cm-1": 282, "symmetry": "B2g", "relative_intensity": null, "raman_active": true, "kinetic_energy": "O 84%"}, {"frequency_cm-1": 284, "symmetry": "Au", "relative_intensity": null, "raman_active": false, "kinetic_energy": "O 89%", "motion": "stretches Ti–O"}, {"frequency_cm-1": 284, "symmetry": "Ag", "relative_intensity": null, "raman_active": true, "kinetic_energy": "Ti 63%, O 36%"}, {"frequency_cm-1": 287, "symmetry": "B1g", "relative_intensity": null, "raman_active": true, "kinetic_energy": "Ti 52%, O 42%"}, {"frequency_cm-1": 292, "symmetry": "B2u (∥ b)", "relative_intensity": 100, "raman_active": false, "kinetic_energy": "O 64%, Ti 31%"}, {"frequency_cm-1": 293, "symmetry": "Au", "relative_intensity": null, "raman_active": false, "kinetic_energy": "O 80%"}, {"frequency_cm-1": 314, "symmetry": "B3u (∥ a)", "relative_intensity": 3, "raman_active": false, "kinetic_energy": "O 50%, Ti 35%"}, {"frequency_cm-1": 323, "symmetry": "Ag", "relative_intensity": null, "raman_active": true, "kinetic_energy": "O 74%, Ti 20%"}, {"frequency_cm-1": 324, "symmetry": "B1g", "relative_intensity": null, "raman_active": true, "kinetic_energy": "O 67%, Ti 23%"}, {"frequency_cm-1": 330, "symmetry": "B3u (∥ a)", "relative_intensity": 1, "raman_active": false, "kinetic_energy": "O 89%", "motion": "stretches Ti–O"}, {"frequency_cm-1": 332, "symmetry": "B1u (∥ c)", "relative_intensity": 58, "raman_active": false, "kinetic_energy": "O 83%, Ti 15%", "motion": "stretches Ti–O"}, {"frequency_cm-1": 340, "symmetry": "B2u (∥ b)", "relative_intensity": 79, "raman_active": false, "kinetic_energy": "O 88%"}, {"frequency_cm-1": 369, "symmetry": "B2u (∥ b)", "relative_intensity": 4, "raman_active": false, "kinetic_energy": "O 52%, Ti 42%"}, {"frequency_cm-1": 374, "symmetry": "Ag", "relative_intensity": null, "raman_active": true, "kinetic_energy": "O 54%, Ti 40%"}, {"frequency_cm-1": 378, "symmetry": "B3u (∥ a)", "relative_intensity": 16, "raman_active": false, "kinetic_energy": "O 70%, Ti 30%"}, {"frequency_cm-1": 378, "symmetry": "B1u (∥ c)", "relative_intensity": 14, "raman_active": false, "kinetic_energy": "O 97%"}, {"frequency_cm-1": 387, "symmetry": "Au", "relative_intensity": null, "raman_active": false, "kinetic_energy": "O 96%", "motion": "stretches Ti–O"}, {"frequency_cm-1": 390, "symmetry": "B1g", "relative_intensity": null, "raman_active": true, "kinetic_energy": "O 57%, Ti 43%"}, {"frequency_cm-1": 400, "symmetry": "B3u (∥ a)", "relative_intensity": 0, "raman_active": false, "kinetic_energy": "O 84%, Ti 16%"}, {"frequency_cm-1": 404, "symmetry": "Ag", "relative_intensity": null, "raman_active": true, "kinetic_energy": "O 93%"}, {"frequency_cm-1": 408, "symmetry": "B3g", "relative_intensity": null, "raman_active": true, "kinetic_energy": "O 73%, Ti 27%", "motion": "stretches Ti–O"}, {"frequency_cm-1": 417, "symmetry": "B1g", "relative_intensity": null, "raman_active": true, "kinetic_energy": "O 87%"}, {"frequency_cm-1": 425, "symmetry": "B2g", "relative_intensity": null, "raman_active": true, "kinetic_energy": "O 99%", "motion": "stretches Ti–O"}, {"frequency_cm-1": 428, "symmetry": "B3u (∥ a)", "relative_intensity": 1, "raman_active": false, "kinetic_energy": "O 87%"}, {"frequency_cm-1": 431, "symmetry": "B2u (∥ b)", "relative_intensity": 14, "raman_active": false, "kinetic_energy": "O 96%"}, {"frequency_cm-1": 436, "symmetry": "B2u (∥ b)", "relative_intensity": 0, "raman_active": false, "kinetic_energy": "O 83%, Ti 16%"}, {"frequency_cm-1": 446, "symmetry": "B3g", "relative_intensity": null, "raman_active": true, "kinetic_energy": "O 87%", "motion": "stretches Ti–O"}, {"frequency_cm-1": 449, "symmetry": "B2g", "relative_intensity": null, "raman_active": true, "kinetic_energy": "O 93%", "motion": "stretches Ti–O"}, {"frequency_cm-1": 451, "symmetry": "Ag", "relative_intensity": null, "raman_active": true, "kinetic_energy": "Ti 72%, O 28%"}, {"frequency_cm-1": 455, "symmetry": "B2g", "relative_intensity": null, "raman_active": true, "kinetic_energy": "O 82%, Ti 16%", "motion": "stretches Ti–O"}, {"frequency_cm-1": 457, "symmetry": "Ag", "relative_intensity": null, "raman_active": true, "kinetic_energy": "O 70%, Ti 29%"}, {"frequency_cm-1": 465, "symmetry": "B3g", "relative_intensity": null, "raman_active": true, "kinetic_energy": "O 99%", "motion": "stretches Ti–O"}, {"frequency_cm-1": 472, "symmetry": "B1g", "relative_intensity": null, "raman_active": true, "kinetic_energy": "O 81%, Ti 19%"}, {"frequency_cm-1": 475, "symmetry": "B2g", "relative_intensity": null, "raman_active": true, "kinetic_energy": "O 60%, Ti 39%", "motion": "stretches Ti–O"}, {"frequency_cm-1": 479, "symmetry": "B1u (∥ c)", "relative_intensity": 95, "raman_active": false, "kinetic_energy": "O 77%, Ti 23%", "motion": "stretches Ti–O"}, {"frequency_cm-1": 491, "symmetry": "Au", "relative_intensity": null, "raman_active": false, "kinetic_energy": "O 97%", "motion": "stretches Ti–O"}, {"frequency_cm-1": 498, "symmetry": "B3g", "relative_intensity": null, "raman_active": true, "kinetic_energy": "O 77%, Ti 23%", "motion": "stretches Ti–O"}, {"frequency_cm-1": 503, "symmetry": "B1g", "relative_intensity": null, "raman_active": true, "kinetic_energy": "Ti 85%"}, {"frequency_cm-1": 516, "symmetry": "Au", "relative_intensity": null, "raman_active": false, "kinetic_energy": "O 55%, Ti 45%", "motion": "stretches Ti–O"}, {"frequency_cm-1": 522, "symmetry": "B3g", "relative_intensity": null, "raman_active": true, "kinetic_energy": "O 99%", "motion": "stretches Ti–O"}, {"frequency_cm-1": 530, "symmetry": "B2g", "relative_intensity": null, "raman_active": true, "kinetic_energy": "O 99%", "motion": "stretches Ti–O"}, {"frequency_cm-1": 536, "symmetry": "B2u (∥ b)", "relative_intensity": 0, "raman_active": false, "kinetic_energy": "O 70%, Ti 29%", "motion": "stretches Ti–O"}, {"frequency_cm-1": 541, "symmetry": "B1u (∥ c)", "relative_intensity": 1, "raman_active": false, "kinetic_energy": "O 77%, Ti 21%", "motion": "stretches Ti–O"}, {"frequency_cm-1": 543, "symmetry": "B3u (∥ a)", "relative_intensity": 100, "raman_active": false, "kinetic_energy": "O 70%, Ti 30%", "motion": "stretches Ti–O"}, {"frequency_cm-1": 584, "symmetry": "B2u (∥ b)", "relative_intensity": 25, "raman_active": false, "kinetic_energy": "O 75%, Ti 24%", "motion": "stretches Ti–O"}, {"frequency_cm-1": 591, "symmetry": "B3u (∥ a)", "relative_intensity": 3, "raman_active": false, "kinetic_energy": "O 76%, Ti 23%", "motion": "stretches Ti–O"}, {"frequency_cm-1": 598, "symmetry": "Ag", "relative_intensity": null, "raman_active": true, "kinetic_energy": "O 87%", "motion": "stretches Ti–O"}, {"frequency_cm-1": 615, "symmetry": "B1g", "relative_intensity": null, "raman_active": true, "kinetic_energy": "O 87%", "motion": "stretches Ti–O"}, {"frequency_cm-1": 637, "symmetry": "Ag", "relative_intensity": null, "raman_active": true, "kinetic_energy": "O 90%", "motion": "stretches Ti–O"}, {"frequency_cm-1": 647, "symmetry": "B1g", "relative_intensity": null, "raman_active": true, "kinetic_energy": "O 86%", "motion": "stretches Ti–O"}, {"frequency_cm-1": 655, "symmetry": "B3u (∥ a)", "relative_intensity": 38, "raman_active": false, "kinetic_energy": "O 68%, Ti 32%", "motion": "stretches Ti–O"}, {"frequency_cm-1": 672, "symmetry": "B2u (∥ b)", "relative_intensity": 9, "raman_active": false, "kinetic_energy": "O 64%, Ti 36%", "motion": "stretches Ti–O"}, {"frequency_cm-1": 682, "symmetry": "Ag", "relative_intensity": null, "raman_active": true, "kinetic_energy": "O 75%, Ti 25%", "motion": "stretches Ti–O"}, {"frequency_cm-1": 705, "symmetry": "Au", "relative_intensity": null, "raman_active": false, "kinetic_energy": "O 98%", "motion": "stretches Ti–O"}, {"frequency_cm-1": 706, "symmetry": "B1u (∥ c)", "relative_intensity": 4, "raman_active": false, "kinetic_energy": "O 94%", "motion": "stretches Ti–O"}, {"frequency_cm-1": 766, "symmetry": "B2u (∥ b)", "relative_intensity": 0, "raman_active": false, "kinetic_energy": "O 92%", "motion": "stretches Ti–O"}, {"frequency_cm-1": 782, "symmetry": "B1g", "relative_intensity": null, "raman_active": true, "kinetic_energy": "O 92%", "motion": "stretches Ti–O"}, {"frequency_cm-1": 782, "symmetry": "B3u (∥ a)", "relative_intensity": 4, "raman_active": false, "kinetic_energy": "O 88%", "motion": "stretches Ti–O"}, {"frequency_cm-1": 828, "symmetry": "Ag", "relative_intensity": null, "raman_active": true, "kinetic_energy": "O 93%", "motion": "stretches Ti–O"}, {"frequency_cm-1": 848, "symmetry": "B1g", "relative_intensity": null, "raman_active": true, "kinetic_energy": "O 83%, Ti 17%", "motion": "stretches Ti–O"}]}, "structure": {"cell": {"a": 7.559, "b": 8.531, "c": 5.854}, "sites": [["Ca", "4g", 0.1362, 0.3353, 0], ["Ti", "4e", 0, 0, 0.2407], ["Ti", "4h", 0.1152, 0.6424, 0.5], ["O", "4f", 0, 0.5, 0.2871], ["O", "4g", 0.1566, 0.0564, 0], ["O", "4h", 0.1585, 0.0742, 0.5], ["O", "8i", 0.1046, 0.7946, 0.2606]], "relaxed_in": "r²SCAN", "starting_structure": "a guess, made by putting other elements into another crystal's structure, and relaxing or resizing it with learned potentials"}, "ground_state": {"method": "r²SCAN", "program": "dft", "energy_above_hull_meV_per_atom": 0, "magnetic_order": "none"}, "notes_on_the_results": {"notes": ["The second strongest line, at 543 cm⁻¹, is 100% as strong as the strongest, so a small error could make them change places.", "The Born charges, as means over directions and each element's atoms, are 2.52 for Ca, 5.29 for Ti and −2.62 for O. A line's dipole needn't follow from the mean Born charges, since their principal values run from 4.08 to 6.44 for Ti and from −5.01 to −1.14 for O."]}, "run_times": {"this_property": ["r²SCAN DFPT Γ-point phonons, permittivity and Born charges with their ground state (32 atoms, 24 k-points, further k-points of its own for the field's response): 92 s on 16 vCPUs (AMD EPYC)."]}}